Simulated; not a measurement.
{"series": "Adsorption of CoCp(CO)2 on α-Al₂O₃(0001)", "what_changes": "how the surface is ended", "about": "These values are gathered from the members' own records, and the series may have further members that aren't given here. A pair of members is compared in the methods that have both. The methods disagree on it if two put it in opposite orders, each by more than any stated margin, and it's otherwise too close to tell if one is within that margin. Signs are counted likewise. A percentage is null where the mean size is within the margin. Agreement between methods doesn't show that they're right.", "quantities": [{"quantity": "adsorption energy, in eV", "methods_and_checks": ["Plane-wave PAW DFT, with one adsorbate in a periodic slab's cell. A learned potential proposed the poses, r²SCAN+rVV10 relaxed the best, and the other functionals took its lowest structure, which they relaxed again on metals and left as it was elsewhere, so another form may be lower in them. Each value is for the lowest structure found in which the adsorbate stays whole, counted from the clean slab and the free adsorbate, and is negative for binding. A member that reacted in every start, or in effect in its lowest structure, is missing. Reactions weren't searched for and no barrier was calculated, so a member with no remark on a lower product may be only metastable too. Members can also differ in their cell, as each one's coverage shows, and unlike surfaces in their slab's thickness and in how fully they're ended."], "members": [{"member": "bare α-Al₂O₃(0001)", "note": "0.7 per nm²; O bonded to the surface's Al at 2.00 Å; its class is unchecked against measurements", "r²SCAN+rVV10": -1.69, "rev-vdW-DF2": -1.38, "RPBE-D3": -1.31, "HSE06-D3": -1.68, "ωB97M-V": -1.46}, {"member": "fluorinated α-Al₂O₃(0001), with 15.3 bridging F per nm²", "note": "0.7 per nm²; no bond to the surface; its class is unchecked against measurements", "r²SCAN+rVV10": -0.48, "rev-vdW-DF2": -0.39, "RPBE-D3": -0.46, "HSE06-D3": -0.56, "ωB97M-V": -0.51}, {"member": "hydroxylated α-Al₂O₃(0001), with 15.3 bridging OH per nm²", "note": "0.7 per nm²; no bond to the surface; its class is unchecked against measurements", "r²SCAN+rVV10": -0.83, "rev-vdW-DF2": -0.71, "RPBE-D3": -0.85, "HSE06-D3": -0.87, "ωB97M-V": -0.85}], "agreement": {"margin": 0.05, "all methods": {"on_each_member's_sign": {"agree": 3, "disagree": 0}, "on_each_pair's_order": {"agree": 3, "disagree": 0}}, "rev-vdW-DF2 against r²SCAN+rVV10": {"on_each_member's_sign": {"agree": 3, "disagree": 0}, "on_each_pair's_order": {"agree": 3, "disagree": 0}, "mean_difference": 0.173, "mean_absolute_difference_as_percent_of_the_mean_size": 17.3, "mean_absolute_difference_in_changes_between_members_as_percent_of_their_mean_size": 18.2}, "RPBE-D3 against r²SCAN+rVV10": {"on_each_member's_sign": {"agree": 3, "disagree": 0}, "on_each_pair's_order": {"agree": 3, "disagree": 0}, "mean_difference": 0.127, "mean_absolute_difference_as_percent_of_the_mean_size": 14.0, "mean_absolute_difference_in_changes_between_members_as_percent_of_their_mean_size": 33.1}, "HSE06-D3 against r²SCAN+rVV10": {"on_each_member's_sign": {"agree": 3, "disagree": 0}, "on_each_pair's_order": {"agree": 3, "disagree": 0}, "mean_difference": -0.0367, "mean_absolute_difference_as_percent_of_the_mean_size": 4.3, "mean_absolute_difference_in_changes_between_members_as_percent_of_their_mean_size": 7.4}, "ωB97M-V against r²SCAN+rVV10": {"on_each_member's_sign": {"agree": 3, "disagree": 0}, "on_each_pair's_order": {"agree": 3, "disagree": 0}, "mean_difference": 0.06, "mean_absolute_difference_as_percent_of_the_mean_size": 9.3, "mean_absolute_difference_in_changes_between_members_as_percent_of_their_mean_size": 21.5}}}]}